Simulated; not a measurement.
{"reaction": "Si(CH3)3(NHSi(CH3)3) + Si(CH3)(OSiH3)3 → Si(CH3)4 + Si(CH3)3(NHSi(OSiH3)3)", "site": "Si(CH3)(OSiH3)3 stands for a methyl. The surface is a low-k SiOCH.", "what": "Exchange. It breaks Si–N and Si–C, and makes Si–C and Si–N.", "about": "In area-selective deposition, unwanted growth often starts at a few sites or flaws of the surface that should stay bare. This is one first reaction at such a site, of a precursor, a fragment of one, an inhibitor, a co-reactant or a by-product. The second reactant is a small molecule that stands for one site of a surface, and its other groups only cap the bonds that would go on into the solid. It's free in the gas, so it lacks the solid's stiffness, crowding and neighbouring sites, and a cap that bends round and binds can set a value or a trend. Each molecule is taken as a monomer, though some dimerise, as many of Al's do. The entropies and rates are those of two free molecules, so they don't give a chance of sticking to a surface. The reaction was listed by rule, so the same pair may react faster in another way, and its molecules may never have been made. A complex may be held by a cap, and needn't be the lowest. Formulas show which atoms were joined at the start, and no multiple bonds.", "method": {"program": "PySCF 2.15.1, in Gaussian basis sets with density fitting. Elements beyond Kr have scalar-relativistic core potentials, and lighter ones no relativity.", "search": "The learned potential OrbMol-v2 searched each molecule's shapes, conformers and spins. It sought the path from random guesses with the bonds half made, and by drawing the free molecules together, and followed each saddle down on both sides. Isomers of one complex are taken to interconvert freely.", "structures": "The lowest few forms of each molecule and the lowest path's saddles were relaxed in ωB97X-D3(BJ), in def2-TZVP with def2-SVP on C and H. So were that path's intermediates, and the reactants' complex and the deepest one where the potential binds them by over 34 kJ/mol, in one whole spin. That functional also gave the harmonic vibrations (by finite differences), the dipoles, the Mayer bond orders and the Hirshfeld charges, whose free atoms are spherical, spin-restricted Hartree–Fock ones.", "energies": "Single points on those structures in def2-TZVPD, with no counterpoise correction. ωB97M-V is the main method, and each molecule has the spin that is lowest in it. Open shells are unrestricted, and so is a singlet saddle, pair's complex or molecule with a partly filled d shell, where ωB97X-D3(BJ) finds that lower. Those states were tested for stability only in that functional, from which the others start. The d⁰ molecules of Cr, Ru and Os were tested too, unless a doubt says otherwise, but are taken as open shells only where all four functionals prefer that by 8 kJ/mol or more, since exact exchange favours it. Other singlet molecules are restricted and untested. r²SCAN has no exact exchange, and usually puts barriers too low. Spin–orbit coupling is left out, but for the levels of free O, OH and halogen atoms, which are from separate first-order PBE0 runs in our DFT code.", "thermal_terms": "Ideal gases at 1 bar, of rigid rotors with unscaled harmonic vibrations, each in one conformer. The entropy of modes under about 100 cm⁻¹ is damped by Grimme's formula. All the methods share these terms.", "rates": "Transition-state theory from the free reactants over each saddle, with Eckart's tunnelling. That is in series with their meeting, as hard spheres 5 Å across, and with the products' parting, by detailed balance with such a meeting (or for a single product, with its falling apart at kT/h). They're forward rates, in the limit of high pressure, with any complex in a steady state. An error of 10 kJ/mol changes one eightfold at 300 °C. The shared entropies' error can be tenfold too, and isn't in the spread."}, "known_errors": ["Against measurements on small molecules, ωB97M-V missed three of our five marks. Its reaction enthalpies are off by 7 kJ/mol on average (8%) in 27 cases with no transition metal, which passed, and by 20 (24%) in 14 with one, which missed. Its 16 rates of abstraction are off threefold on average, which passed. Its 12 other rates are off twentyfold, and their changes between like cases by 106%, which missed. The worst are its only two of transition metals: Ti(NMe2)4 with NH3 is ten million times too slow, for no known reason, and Fe(CO)4 with H2, which changes spin, 20,000 times too fast. Its 20 activation energies are off by 7 kJ/mol (42%), which missed. In that order CCSD(T), which lacks that Ti case, is off by 6%, 16%, elevenfold, eightfold and 21%. Four more cases have no calculated rate. Nearly all the rates are of silanes and germanes, and none is of Mo, W, Ru, Rh or Ir, nor of an exchange between centres, a silylation, an addition to an oxo or a transfer of O.", "In 47 random cases with a rate, most of them small, a separate search from other random starts gave one over ten times higher in 1 (2%), by 300,000 times, and over ten times lower in 2.", "DFT refines only the potential's lowest saddle for a stage, unless that fails. ", "No site's model was checked against a measurement on a surface. So a small difference between two sites may be chance."], "molecules": {"Si(CH3)3(NHSi(CH3)3)": {"spin": "singlet", "reacting_bonds": ["Si–N 1.73 Å, order 1.08"], "charges_e": ["Si +0.42"], "dipole_D": 0.46, "symmetry_number": 2}, "Si(CH3)(OSiH3)3": {"spin": "singlet", "reacting_bonds": ["Si–C 1.84 Å, order 1.22"], "charges_e": ["Si +0.57"], "dipole_D": 0.15, "symmetry_number": 3}, "Si(CH3)4": {"spin": "singlet", "reacting_bonds": ["Si–C 1.88 Å, order 1.12"], "charges_e": ["Si +0.39"], "dipole_D": 0.0, "symmetry_number": 12}, "Si(CH3)3(NHSi(OSiH3)3)": {"spin": "singlet", "reacting_bonds": ["Si–N 1.69 Å, order 1.25"], "charges_e": ["Si +0.58"], "dipole_D": 1.21, "symmetry_number": 1}}, "reaction_enthalpy_at_298_K_kJ_mol": {"ωB97M-V": -10.2, "PW6B95-D3(BJ)": -9.1, "PBE0-D3(BJ)": -12.1, "r²SCAN-D4": -11.7, "range": "3.0 kJ/mol, 28% of their mean size", "signs": "agree"}, "of_which_zero_point_kJ_mol": -0.2, "reaction_entropy_at_298_K_J_mol_K": -16.6, "ωB97M-V_reaction_free_energy_at_1_bar_kJ_mol": {"100 °C": -3.8, "200 °C": -1.7, "300 °C": 0.5, "400 °C": 2.7}, "paths": [{"whole_spin": "singlet", "tries": 224, "path": "The lowest found. A lower one may exist.", "stages": [{"imaginary_mode_cm-1": "278i", "enthalpy_over_the_free_reactants_at_298_K_kJ_mol": {"ωB97M-V": 225.8, "PW6B95-D3(BJ)": 217.0, "PBE0-D3(BJ)": 225.0, "r²SCAN-D4": 232.8, "range": "15.8 kJ/mol, 7% of their mean size", "signs": "agree"}, "of_which_zero_point_kJ_mol": 16.7, "entropy_at_298_K_J_mol_K": -270.0, "parting": ["Si–N 1.91 Å, order 0.66", "Si–C 2.42 Å, order 0.39"], "forming": ["Si–C 2.24 Å, order 0.63", "Si–N 1.79 Å, order 0.88"], "charge_on_the_first_reactants_atoms_e": 0.16, "structure_Å": "C 0.00 0.00 0.00; H -0.96 0.22 0.48; H 0.07 0.60 -0.92; H 0.80 0.34 0.68; Si 0.27 -1.81 -0.33; C 1.97 -2.05 -1.03; H 2.21 -3.11 -1.17; H 2.70 -1.62 -0.32; H 2.10 -1.53 -1.99; C 0.08 -2.80 1.23; H 0.32 -3.87 1.07; H 0.82 -2.40 1.95; H -0.91 -2.72 1.69; N -0.92 -2.32 -1.62; H -0.74 -1.64 -2.37; Si -2.79 -2.33 -1.21; C -2.94 -0.52 -1.90; H -2.32 0.23 -1.37; H -3.98 -0.18 -1.82; H -2.67 -0.46 -2.97; C -4.14 -3.00 -2.36; H -3.99 -2.65 -3.39; H -4.26 -4.09 -2.38; H -5.08 -2.55 -2.02; C -3.27 -1.94 0.57; H -4.30 -1.55 0.53; H -2.66 -1.12 0.98; H -3.25 -2.78 1.28; C -2.32 -4.43 -0.60; H -3.37 -4.44 -0.27; H -1.72 -4.54 0.31; H -2.26 -5.37 -1.17; Si -0.67 -3.95 -2.31; O 0.24 -4.98 -1.44; Si 0.25 -6.49 -0.78; H 0.06 -6.40 0.69; H 1.58 -7.08 -1.06; H -0.81 -7.34 -1.38; O 0.48 -3.45 -3.43; Si 1.70 -4.33 -4.09; H 2.91 -4.29 -3.23; H 1.29 -5.75 -4.27; H 2.03 -3.74 -5.41; O -1.78 -4.55 -3.34; Si -1.98 -4.19 -4.94; H -0.89 -4.78 -5.76; H -2.01 -2.72 -5.14; H -3.27 -4.77 -5.36"}]}], "rates": {"°C": [100, 200, 300, 400], "log10_rate_constant_cm3_per_molecule_and_s": {"ωB97M-V": [-52.0, -45.0, -40.4, -37.2], "PW6B95-D3(BJ)": [-50.8, -44.1, -39.6, -36.5], "PBE0-D3(BJ)": [-51.9, -44.9, -40.4, -37.1], "r²SCAN-D4": [-53.0, -45.8, -41.1, -37.7], "range": [2.2, 1.7, 1.5, 1.2]}, "ωB97M-V_log10_chance_per_collision": [-42.4, -35.5, -30.9, -27.7], "ωB97M-V_limited_at_300_°C_by": "a saddle", "ωB97M-V_tunnelling_factor_at_the_highest_saddle": [1.1, 1.0, 1.0, 1.0]}, "run_times": ["search over shapes, conformers and spins, with the learned potential OrbMol-v2, 2 runs (28 to 31 atoms): 100 to 125 s each on 16 vCPUs (AMD EPYC, Intel Xeon).", "ωB97X-D3(BJ) relaxations and vibrations, and single points in four functionals, in PySCF, 2 runs (17 to 28 atoms): 282 to 2,268 s each on 8 vCPUs (AMD EPYC).", "search over shapes, conformers and spins, with the learned potential OrbMol-v2, 2 runs (17 to 20 atoms): 30 to 109 s each on 4 vCPUs (AMD EPYC).", "ωB97X-D3(BJ) relaxations and vibrations, and single points in four functionals, in PySCF (20 atoms): 697 s on 16 vCPUs (AMD EPYC).", "ωB97X-D3(BJ) relaxations and vibrations, and single points in four functionals, in PySCF (31 atoms): 2,613 s on 32 vCPUs (AMD EPYC).", "search for a reaction's path, with the learned potential OrbMol-v2 (48 atoms): 3,184 s on 16 vCPUs (AMD EPYC).", "ωB97X-D3(BJ) saddle search and vibrations, and single points in four functionals, in PySCF (48 atoms): 12,707 s on 32 vCPUs (AMD EPYC).", "search for a reaction's path, with the learned potential OrbMol-v2 (48 atoms): 2,702 s on 32 vCPUs (AMD EPYC)."]}